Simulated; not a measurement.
{"series": "Interstitials at the coherent twin boundary on (1 1 2) in bcc W", "what_changes": "the guest", "about": "These values are gathered from the members' own records, and the series may have further members that aren't given here. A pair of members is compared in the methods that have both. The methods disagree on it if two put it in opposite orders, each by more than any stated margin, and it's otherwise too close to tell if one is within that margin. Signs are counted likewise. A percentage is null where the mean size is within the margin. Agreement between methods doesn't show that they're right.", "quantities": [{"quantity": "the segregation energy on the lowest site found in the fault's own layers, in eV", "methods_and_checks": ["Each energy is against a site far from the fault, and is negative where the fault binds the guest. r²SCAN relaxed a member in the DFT code, with plane waves and PAW, and any other functional is a single point on that structure, scaled to its own volume but for HSE06 and TASK. These segregation energies haven't been checked against measurements."], "members": [{"member": "interstitial H", "r2SCAN": -0.611, "PBEsol": -0.64, "RPBE": -0.577}, {"member": "interstitial He", "note": "This cell is narrow for an interstitial's strain in a bcc metal, and no wider one was tried.", "r2SCAN": -1.152, "PBEsol": -1.13, "RPBE": -1.148}, {"member": "interstitial B", "note": "This cell is narrow for an interstitial's strain in a bcc metal, and no wider one was tried. Octahedral voids that are alike in the perfect crystal probably differ in this cell by their direction. For N and O in Mo, two such voids far from the twin differ by 0.04 eV in r²SCAN, which is 3% of the main value but can exceed a lesser site's whole energy.", "r2SCAN": -1.586, "PBEsol": -1.549, "RPBE": -1.459}, {"member": "interstitial C", "note": "This cell is narrow for an interstitial's strain in a bcc metal, and no wider one was tried. Octahedral voids that are alike in the perfect crystal probably differ in this cell by their direction. For N and O in Mo, two such voids far from the twin differ by 0.04 eV in r²SCAN, which is 3% of the main value but can exceed a lesser site's whole energy.", "r2SCAN": -1.58, "PBEsol": -1.57, "RPBE": -1.462}, {"member": "interstitial N", "note": "This cell is narrow for an interstitial's strain in a bcc metal, and no wider one was tried. Octahedral voids that are alike in the perfect crystal probably differ in this cell by their direction. For N and O in Mo, two such voids far from the twin differ by 0.04 eV in r²SCAN, which is 3% of the main value but can exceed a lesser site's whole energy.", "r2SCAN": -1.688, "PBEsol": -1.676, "RPBE": -1.561}, {"member": "interstitial O", "note": "This cell is narrow for an interstitial's strain in a bcc metal, and no wider one was tried.", "r2SCAN": -1.763, "PBEsol": -1.677, "RPBE": -1.548}, {"member": "interstitial F", "note": "This cell is narrow for an interstitial's strain in a bcc metal, and no wider one was tried.", "r2SCAN": -1.517, "PBEsol": -1.435, "RPBE": -1.376}], "agreement": {"margin": 0.01, "all methods": {"on_each_member's_sign": {"agree": 7, "disagree": 0}, "on_each_pair's_order": {"agree": 19, "disagree": 1, "too_close_to_tell": 1}}, "PBEsol against r2SCAN": {"on_each_member's_sign": {"agree": 7, "disagree": 0}, "on_each_pair's_order": {"agree": 19, "disagree": 0, "too_close_to_tell": 2}, "mean_difference": 0.0314, "mean_absolute_difference_as_percent_of_the_mean_size": 2.8, "mean_absolute_difference_in_changes_between_members_as_percent_of_their_mean_size": 11.2}, "RPBE against r2SCAN": {"on_each_member's_sign": {"agree": 7, "disagree": 0}, "on_each_pair's_order": {"agree": 19, "disagree": 1, "too_close_to_tell": 1}, "mean_difference": 0.109, "mean_absolute_difference_as_percent_of_the_mean_size": 7.7, "mean_absolute_difference_in_changes_between_members_as_percent_of_their_mean_size": 18.6}}}]}